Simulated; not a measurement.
{"series": "added F (4/3 for each (1×1) cell), on bare (10-10) faces of the class: nitride", "what_changes": "the material, and with it the slab's cell and thickness", "about": "These values are gathered from the members' own records, and the series may have further members that aren't given here. A pair of members is compared in the methods that have both. The methods disagree on it if two put it in opposite orders, each by more than any stated margin, and it's otherwise too close to tell if one is within that margin. Signs are counted likewise. A percentage is null where the mean size is within the margin. Agreement between methods doesn't show that they're right.", "quantities": [{"quantity": "the mean energy of 1/2 F₂(g) → F(surface), in eV", "methods_and_checks": ["r²SCAN+rVV10, on the lowest structures that a search on learned potentials and DFT's relaxations found. A mean or a change counts from the starting surface. RPBE, rev-vdW-DF2 and HSE06 are single points on the r²SCAN+rVV10 structures and lattice, and of those only rev-vdW-DF2 has dispersion. The cell keeps the untreated lattice, so a modified layer can be strained. Energies have no zero-point, thermal or spin–orbit terms, and none is a barrier. These values haven't been checked against measurements."], "members": [{"member": "bare AlN(10-10), at 8.6 per nm²", "note": "Back bonds broken in the cell: 7. Added atoms that lie beneath a neighbour: 0. New bonds among the surface's own atoms: 2 N–N and 3 Al–N. Formed, and still on the surface: 1 N₃.", "r²SCAN+rVV10": -4.4, "RPBE": -3.97, "rev-vdW-DF2": -4.17, "HSE06": -4.25}, {"member": "bare GaN(10-10), at 8.1 per nm²", "note": "Back bonds broken in the cell: 11. Added atoms that lie beneath a neighbour: 0. Atoms other than H, N, O, S and halogens that lie over 1.2 Å from the starting places that they best match: 1 Ga (up to 3.2 Å; 1 lifted by over 1.5 Å, and at most 1.8). New bonds among the surface's own atoms: 2 N–N and 1 Ga–N. Formed, and still on the surface: 1 N₃.", "r²SCAN+rVV10": -3.59, "RPBE": -3.21, "rev-vdW-DF2": -3.36, "HSE06": -3.44}], "agreement": {"margin": 0.03, "all methods": {"on_each_member's_sign": {"agree": 2, "disagree": 0}, "on_each_pair's_order": {"agree": 1, "disagree": 0}}, "RPBE against r²SCAN+rVV10": {"on_each_member's_sign": {"agree": 2, "disagree": 0}, "on_each_pair's_order": {"agree": 1, "disagree": 0}, "mean_difference": 0.405, "mean_absolute_difference_as_percent_of_the_mean_size": 10.1, "mean_absolute_difference_in_changes_between_members_as_percent_of_their_mean_size": 6.2}, "rev-vdW-DF2 against r²SCAN+rVV10": {"on_each_member's_sign": {"agree": 2, "disagree": 0}, "on_each_pair's_order": {"agree": 1, "disagree": 0}, "mean_difference": 0.23, "mean_absolute_difference_as_percent_of_the_mean_size": 5.8, "mean_absolute_difference_in_changes_between_members_as_percent_of_their_mean_size": 0.0}, "HSE06 against r²SCAN+rVV10": {"on_each_member's_sign": {"agree": 2, "disagree": 0}, "on_each_pair's_order": {"agree": 1, "disagree": 0}, "mean_difference": 0.15, "mean_absolute_difference_as_percent_of_the_mean_size": 3.8, "mean_absolute_difference_in_changes_between_members_as_percent_of_their_mean_size": 0.0}}}, {"quantity": "the rise of the vacuum level over the slab's inside, in eV", "methods_and_checks": ["r²SCAN+rVV10, on the lowest structures that a search on learned potentials and DFT's relaxations found. A mean or a change counts from the starting surface. RPBE, rev-vdW-DF2 and HSE06 are single points on the r²SCAN+rVV10 structures and lattice, and of those only rev-vdW-DF2 has dispersion. The cell keeps the untreated lattice, so a modified layer can be strained. Energies have no zero-point, thermal or spin–orbit terms, and none is a barrier. These values haven't been checked against measurements. A rebuilt layer's shift of levels depends on the structure that its search ended in, which all the methods share. In 76 such layers a second search moved it by a mean 22% (0.24 eV) in r²SCAN+rVV10, and by up to 2 eV, with a change of sign. It moved 78 plain overlayers' shifts by a mean 4%, and seven of those by 0.05 to 0.5 eV."], "members": [{"member": "bare AlN(10-10), at 8.6 per nm²", "r²SCAN+rVV10": 3.26, "RPBE": 3.2, "rev-vdW-DF2": 3.1, "HSE06": 3.41}, {"member": "bare GaN(10-10), at 8.1 per nm²", "r²SCAN+rVV10": 1.76, "RPBE": 1.74, "rev-vdW-DF2": 1.67, "HSE06": 1.96}], "agreement": {"margin": 0.03, "all methods": {"on_each_member's_sign": {"agree": 2, "disagree": 0}, "on_each_pair's_order": {"agree": 1, "disagree": 0}}, "RPBE against r²SCAN+rVV10": {"on_each_member's_sign": {"agree": 2, "disagree": 0}, "on_each_pair's_order": {"agree": 1, "disagree": 0}, "mean_difference": -0.04, "mean_absolute_difference_as_percent_of_the_mean_size": 1.6, "mean_absolute_difference_in_changes_between_members_as_percent_of_their_mean_size": 2.7}, "rev-vdW-DF2 against r²SCAN+rVV10": {"on_each_member's_sign": {"agree": 2, "disagree": 0}, "on_each_pair's_order": {"agree": 1, "disagree": 0}, "mean_difference": -0.125, "mean_absolute_difference_as_percent_of_the_mean_size": 5.0, "mean_absolute_difference_in_changes_between_members_as_percent_of_their_mean_size": 4.7}, "HSE06 against r²SCAN+rVV10": {"on_each_member's_sign": {"agree": 2, "disagree": 0}, "on_each_pair's_order": {"agree": 1, "disagree": 0}, "mean_difference": 0.175, "mean_absolute_difference_as_percent_of_the_mean_size": 7.0, "mean_absolute_difference_in_changes_between_members_as_percent_of_their_mean_size": 3.3}}}]}